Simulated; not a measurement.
{"series": "Thermal ALD from Ru(dmbd)(CO)3 and AlH(CH3)2", "what_changes": "the film or its face", "about": "These values are gathered from the members' own records, and the series may have further members that aren't given here. A pair of members is compared in the methods that have both. The methods disagree on it if two put it in opposite orders, each by more than any stated margin, and it's otherwise too close to tell if one is within that margin. Signs are counted likewise. A percentage is null where the mean size is within the margin. Agreement between methods doesn't show that they're right.", "quantities": [{"quantity": "the lowest temperature at which one dose of the precursor by itself leaves a C atom a nm² in broken ligands, in K", "methods_and_checks": ["Our own mean-field simulations of thermal ALD on one face of the film, every 25 °C from 50 to 650 °C, with rate constants from plane-wave DFT: rev-vdW-DF2's structures and vibrations, and each functional's single points. Doses are 10 Pa of the precursor for 2 s and 100 Pa of each co-reactant for 10 s. optB88-vdW is close kin to rev-vdW-DF2, and RPBE has no dispersion, which can give a molecule a false barrier to landing. The model has only the film's own surface and buries free carbon only where a quantity says so, so it can miss the decomposition that ends a real window. It assumes that by-products never return, so that an uphill cycle can run, that a dose of Si or B limits itself, and that just one layer of a compound film can react in a cycle, and mixes freely. It also assumes that H and a co-reactant's own species don't crowd the precursor's, though in DFT's layers they do. Many windows rest on that, so a note gives rev-vdW-DF2's value with shared crowding where it differs. Each cycle has its own list of steps, whose choice can change a carbon-bearing precursor's growth hundreds of times, and decide whether there is any. A full layer can jam, since a step's products need their whole size in it, which can give a false lack of growth. Growth can be very sensitive to those sizes: making one residue 7% smaller cut one cycle's a hundredfold, and giving fragments that differ only in H their own sizes, in place of one, moved some onsets by over 200 K, in several functionals alike. Growth counts as the film's where it's near its composition, the precursor doesn't go on depositing with its residues, and no one foreign solid stays favoured, with over one atom a nm² of its foreign elements on the face, through all the doses (in unlimited growth, the precursor's) of the last cycle, or of most of the last ones where they swing. One usually is after some dose, so a real film may be impure. Growth doesn't count as self-limited where a longer dose of the precursor, or of a co-reactant with Al or Zn, was found to raise the deposit steeply, to several layers. All four functionals put every checked deposition from a halide, a carbonyl or RuO4 too far uphill, by about half of its enthalpy's mean size, so a lack of growth, or etching, may be false even where they agree. This model missed our pass mark against published processes (70% of each outcome right, and temperatures within 50 K, better than guessing their median and 75% in order). So did an earlier version, whose cases guided its changes. It ran at its own doses, on flat faces, and is fitted to no case, but wasn't built blind to any. Growth counted, self-limited or not, at any temperature that the paper tried, unless one foreign solid stayed favoured. The figures are rev-vdW-DF2's. Its new cases are too few for a pass. Of 6 processes that grew the metal, it grew it in 3, but all of those are just old cases with one more dose. In 6 that grew an oxide or a nitride, it grew no metal, but nothing else either. For 7 precursors, its temperatures of decomposition were a mean 219 K from the published ones (42% of the absolute temperature; +162 K with its sign), or 120 K (23%; +40 K) if their carbon can become graphite, against 85 K for guessing their median. Many of the published ones are only upper bounds, and one is disputed. On the old cases, which are no test of the changes, it grew the metal in 19 of the 24 that did (RPBE in 4, and rev-vdW-DF2 in 2 if every adsorbate crowds every other), and wrongly in 3 of the 11 that didn't. It was off by 78 K (16%; +58 K) in 18 lowest reported temperatures of growth, against 47 K for guessing, and by 267 K (50%; +255 K) in 8 of decomposition, or 126 K (24%; +37 K) with graphite, against 86 K. Temperatures outside 50 to 650 °C count as those ends, and without graphite 9 of the 15 precursors didn't decompose below 650 °C. Most of the processes that grew the metal burn the ligands of Ru, Rh or Ir, and none confirms the model's growth from a chloride, or of a silicide or an aluminide. The model also missed our pass mark on published processes for Co, Cu, Ni, Pt, W and four nitrides, with no silicide or aluminide among them. They were listed beforehand, but the model was then changed after runs on closely related cycles, and a few weren't calculated. In rev-vdW-DF2 it grew the metal in 13 of 15 that did (7 if every adsorbate crowds every other, and 4 in RPBE), though two of those were only a Cu precursor's own decomposition. The count stayed at 13 until more of nitrogen's steps were added, which made it 14, but that came after these results had been seen, so the gain is no test. It grew the metal in just 2 of 12 more that had been set aside as poorer tests. It grew a conducting nitride in 2 of 10 that did, and only from 450 °C. Of 28 that gave an oxide, another nitride or nothing, it wrongly grew the conductor in 11 (4 with that crowding), and nothing in 14. With O₂ or O₃ as the only co-reactant, all 12 processes of Co, Cu, Ni and W really gave oxides, but it gave the metal in 7. It was off by a mean 122 K (23% of the absolute temperature; +89 K with its sign) in 11 lowest reported temperatures of growth, most of all on the nitrides, against 79 K for guessing their median. In 11 temperatures of decomposition, many only bounds and none on Cu or Ni, it was off by 264 K (51%; +264 K), or 135 K (26%; +84 K) with graphite, against 66 K. Those figures count as 650 °C the 2 that didn't grow below that, and the 7 that didn't decompose (1 with graphite)."], "members": [{"member": "RuAl(100)", "note": "None up to 923 K in RPBE. Any metal from the precursor by itself grows at this compound face's rates, though it would soon cover the face, so such growth may be false. The precursor's carbon has no sink in the model's main runs, so any that stays shuts the face, and limits the growth by assumption. A lack of deposition by the precursor alone, or a window's upper end, is therefore no sign that it's stable. In the other limit, if its carbon can also become graphite with no barrier, which may be too easy, the precursor alone first goes on depositing at 425 °C in rev-vdW-DF2. Only bare C atoms and chains become graphite, so any other fragments can jam the face, and delay that by over 100 K."}, {"member": "RuAl(110)", "note": "The precursor's carbon has no sink in the model's main runs, so any that stays shuts the face, and limits the growth by assumption. A lack of deposition by the precursor alone, or a window's upper end, is therefore no sign that it's stable. In the other limit, if its carbon can also become graphite with no barrier, which may be too easy, the precursor alone first goes on depositing at 175 °C in rev-vdW-DF2. Only bare C atoms and chains become graphite, so any other fragments can jam the face, and delay that by over 100 K.", "rev-vdW-DF2": 423.0, "r²SCAN+rVV10": 423.0, "optB88-vdW": 448.0, "RPBE": 398.0}]}, {"quantity": "the lowest temperature at which the precursor by itself goes on depositing if its carbon can also become graphite with no barrier, in K", "methods_and_checks": ["Our own mean-field simulations of thermal ALD on one face of the film, every 25 °C from 50 to 650 °C, with rate constants from plane-wave DFT: rev-vdW-DF2's structures and vibrations, and each functional's single points. Doses are 10 Pa of the precursor for 2 s and 100 Pa of each co-reactant for 10 s. optB88-vdW is close kin to rev-vdW-DF2, and RPBE has no dispersion, which can give a molecule a false barrier to landing. The model has only the film's own surface and buries free carbon only where a quantity says so, so it can miss the decomposition that ends a real window. It assumes that by-products never return, so that an uphill cycle can run, that a dose of Si or B limits itself, and that just one layer of a compound film can react in a cycle, and mixes freely. It also assumes that H and a co-reactant's own species don't crowd the precursor's, though in DFT's layers they do. Many windows rest on that, so a note gives rev-vdW-DF2's value with shared crowding where it differs. Each cycle has its own list of steps, whose choice can change a carbon-bearing precursor's growth hundreds of times, and decide whether there is any. A full layer can jam, since a step's products need their whole size in it, which can give a false lack of growth. Growth can be very sensitive to those sizes: making one residue 7% smaller cut one cycle's a hundredfold, and giving fragments that differ only in H their own sizes, in place of one, moved some onsets by over 200 K, in several functionals alike. Growth counts as the film's where it's near its composition, the precursor doesn't go on depositing with its residues, and no one foreign solid stays favoured, with over one atom a nm² of its foreign elements on the face, through all the doses (in unlimited growth, the precursor's) of the last cycle, or of most of the last ones where they swing. One usually is after some dose, so a real film may be impure. Growth doesn't count as self-limited where a longer dose of the precursor, or of a co-reactant with Al or Zn, was found to raise the deposit steeply, to several layers. All four functionals put every checked deposition from a halide, a carbonyl or RuO4 too far uphill, by about half of its enthalpy's mean size, so a lack of growth, or etching, may be false even where they agree. This model missed our pass mark against published processes (70% of each outcome right, and temperatures within 50 K, better than guessing their median and 75% in order). So did an earlier version, whose cases guided its changes. It ran at its own doses, on flat faces, and is fitted to no case, but wasn't built blind to any. Growth counted, self-limited or not, at any temperature that the paper tried, unless one foreign solid stayed favoured. The figures are rev-vdW-DF2's. Its new cases are too few for a pass. Of 6 processes that grew the metal, it grew it in 3, but all of those are just old cases with one more dose. In 6 that grew an oxide or a nitride, it grew no metal, but nothing else either. For 7 precursors, its temperatures of decomposition were a mean 219 K from the published ones (42% of the absolute temperature; +162 K with its sign), or 120 K (23%; +40 K) if their carbon can become graphite, against 85 K for guessing their median. Many of the published ones are only upper bounds, and one is disputed. On the old cases, which are no test of the changes, it grew the metal in 19 of the 24 that did (RPBE in 4, and rev-vdW-DF2 in 2 if every adsorbate crowds every other), and wrongly in 3 of the 11 that didn't. It was off by 78 K (16%; +58 K) in 18 lowest reported temperatures of growth, against 47 K for guessing, and by 267 K (50%; +255 K) in 8 of decomposition, or 126 K (24%; +37 K) with graphite, against 86 K. Temperatures outside 50 to 650 °C count as those ends, and without graphite 9 of the 15 precursors didn't decompose below 650 °C. Most of the processes that grew the metal burn the ligands of Ru, Rh or Ir, and none confirms the model's growth from a chloride, or of a silicide or an aluminide. The model also missed our pass mark on published processes for Co, Cu, Ni, Pt, W and four nitrides, with no silicide or aluminide among them. They were listed beforehand, but the model was then changed after runs on closely related cycles, and a few weren't calculated. In rev-vdW-DF2 it grew the metal in 13 of 15 that did (7 if every adsorbate crowds every other, and 4 in RPBE), though two of those were only a Cu precursor's own decomposition. The count stayed at 13 until more of nitrogen's steps were added, which made it 14, but that came after these results had been seen, so the gain is no test. It grew the metal in just 2 of 12 more that had been set aside as poorer tests. It grew a conducting nitride in 2 of 10 that did, and only from 450 °C. Of 28 that gave an oxide, another nitride or nothing, it wrongly grew the conductor in 11 (4 with that crowding), and nothing in 14. With O₂ or O₃ as the only co-reactant, all 12 processes of Co, Cu, Ni and W really gave oxides, but it gave the metal in 7. It was off by a mean 122 K (23% of the absolute temperature; +89 K with its sign) in 11 lowest reported temperatures of growth, most of all on the nitrides, against 79 K for guessing their median. In 11 temperatures of decomposition, many only bounds and none on Cu or Ni, it was off by 264 K (51%; +264 K), or 135 K (26%; +84 K) with graphite, against 66 K. Those figures count as 650 °C the 2 that didn't grow below that, and the 7 that didn't decompose (1 with graphite)."], "members": [{"member": "RuAl(100)", "note": "No temperature can be given in RPBE. Any metal from the precursor by itself grows at this compound face's rates, though it would soon cover the face, so such growth may be false. The precursor's carbon has no sink in the model's main runs, so any that stays shuts the face, and limits the growth by assumption. A lack of deposition by the precursor alone, or a window's upper end, is therefore no sign that it's stable. In the other limit, if its carbon can also become graphite with no barrier, which may be too easy, the precursor alone first goes on depositing at 425 °C in rev-vdW-DF2. Only bare C atoms and chains become graphite, so any other fragments can jam the face, and delay that by over 100 K.", "rev-vdW-DF2": 698.0, "r²SCAN+rVV10": 773.0, "optB88-vdW": 698.0}, {"member": "RuAl(110)", "note": "The precursor's carbon has no sink in the model's main runs, so any that stays shuts the face, and limits the growth by assumption. A lack of deposition by the precursor alone, or a window's upper end, is therefore no sign that it's stable. In the other limit, if its carbon can also become graphite with no barrier, which may be too easy, the precursor alone first goes on depositing at 175 °C in rev-vdW-DF2. Only bare C atoms and chains become graphite, so any other fragments can jam the face, and delay that by over 100 K.", "rev-vdW-DF2": 448.0, "r²SCAN+rVV10": 473.0, "optB88-vdW": 448.0, "RPBE": 523.0}], "agreement": {"margin": 25.0, "all methods but RPBE": {"on_each_member's_sign": {"agree": 2, "disagree": 0}, "on_each_pair's_order": {"agree": 1, "disagree": 0}}, "all methods": {"on_each_member's_sign": {"agree": 2, "disagree": 0}, "on_each_pair's_order": {"agree": 1, "disagree": 0}}, "r²SCAN+rVV10 against rev-vdW-DF2": {"on_each_member's_sign": {"agree": 2, "disagree": 0}, "on_each_pair's_order": {"agree": 1, "disagree": 0}, "mean_difference": 50.0, "mean_absolute_difference_as_percent_of_the_mean_size": 8.7, "mean_absolute_difference_in_changes_between_members_as_percent_of_their_mean_size": 20.0}, "optB88-vdW against rev-vdW-DF2": {"on_each_member's_sign": {"agree": 2, "disagree": 0}, "on_each_pair's_order": {"agree": 1, "disagree": 0}, "mean_difference": 0.0, "mean_absolute_difference_as_percent_of_the_mean_size": 0.0, "mean_absolute_difference_in_changes_between_members_as_percent_of_their_mean_size": 0.0}}}, {"quantity": "the width of the film's window of self-limited growth up to 400 °C, in K (25 for each temperature in it)", "methods_and_checks": ["Our own mean-field simulations of thermal ALD on one face of the film, every 25 °C from 50 to 650 °C, with rate constants from plane-wave DFT: rev-vdW-DF2's structures and vibrations, and each functional's single points. Doses are 10 Pa of the precursor for 2 s and 100 Pa of each co-reactant for 10 s. optB88-vdW is close kin to rev-vdW-DF2, and RPBE has no dispersion, which can give a molecule a false barrier to landing. The model has only the film's own surface and buries free carbon only where a quantity says so, so it can miss the decomposition that ends a real window. It assumes that by-products never return, so that an uphill cycle can run, that a dose of Si or B limits itself, and that just one layer of a compound film can react in a cycle, and mixes freely. It also assumes that H and a co-reactant's own species don't crowd the precursor's, though in DFT's layers they do. Many windows rest on that, so a note gives rev-vdW-DF2's value with shared crowding where it differs. Each cycle has its own list of steps, whose choice can change a carbon-bearing precursor's growth hundreds of times, and decide whether there is any. A full layer can jam, since a step's products need their whole size in it, which can give a false lack of growth. Growth can be very sensitive to those sizes: making one residue 7% smaller cut one cycle's a hundredfold, and giving fragments that differ only in H their own sizes, in place of one, moved some onsets by over 200 K, in several functionals alike. Growth counts as the film's where it's near its composition, the precursor doesn't go on depositing with its residues, and no one foreign solid stays favoured, with over one atom a nm² of its foreign elements on the face, through all the doses (in unlimited growth, the precursor's) of the last cycle, or of most of the last ones where they swing. One usually is after some dose, so a real film may be impure. Growth doesn't count as self-limited where a longer dose of the precursor, or of a co-reactant with Al or Zn, was found to raise the deposit steeply, to several layers. All four functionals put every checked deposition from a halide, a carbonyl or RuO4 too far uphill, by about half of its enthalpy's mean size, so a lack of growth, or etching, may be false even where they agree. This model missed our pass mark against published processes (70% of each outcome right, and temperatures within 50 K, better than guessing their median and 75% in order). So did an earlier version, whose cases guided its changes. It ran at its own doses, on flat faces, and is fitted to no case, but wasn't built blind to any. Growth counted, self-limited or not, at any temperature that the paper tried, unless one foreign solid stayed favoured. The figures are rev-vdW-DF2's. Its new cases are too few for a pass. Of 6 processes that grew the metal, it grew it in 3, but all of those are just old cases with one more dose. In 6 that grew an oxide or a nitride, it grew no metal, but nothing else either. For 7 precursors, its temperatures of decomposition were a mean 219 K from the published ones (42% of the absolute temperature; +162 K with its sign), or 120 K (23%; +40 K) if their carbon can become graphite, against 85 K for guessing their median. Many of the published ones are only upper bounds, and one is disputed. On the old cases, which are no test of the changes, it grew the metal in 19 of the 24 that did (RPBE in 4, and rev-vdW-DF2 in 2 if every adsorbate crowds every other), and wrongly in 3 of the 11 that didn't. It was off by 78 K (16%; +58 K) in 18 lowest reported temperatures of growth, against 47 K for guessing, and by 267 K (50%; +255 K) in 8 of decomposition, or 126 K (24%; +37 K) with graphite, against 86 K. Temperatures outside 50 to 650 °C count as those ends, and without graphite 9 of the 15 precursors didn't decompose below 650 °C. Most of the processes that grew the metal burn the ligands of Ru, Rh or Ir, and none confirms the model's growth from a chloride, or of a silicide or an aluminide. The model also missed our pass mark on published processes for Co, Cu, Ni, Pt, W and four nitrides, with no silicide or aluminide among them. They were listed beforehand, but the model was then changed after runs on closely related cycles, and a few weren't calculated. In rev-vdW-DF2 it grew the metal in 13 of 15 that did (7 if every adsorbate crowds every other, and 4 in RPBE), though two of those were only a Cu precursor's own decomposition. The count stayed at 13 until more of nitrogen's steps were added, which made it 14, but that came after these results had been seen, so the gain is no test. It grew the metal in just 2 of 12 more that had been set aside as poorer tests. It grew a conducting nitride in 2 of 10 that did, and only from 450 °C. Of 28 that gave an oxide, another nitride or nothing, it wrongly grew the conductor in 11 (4 with that crowding), and nothing in 14. With O₂ or O₃ as the only co-reactant, all 12 processes of Co, Cu, Ni and W really gave oxides, but it gave the metal in 7. It was off by a mean 122 K (23% of the absolute temperature; +89 K with its sign) in 11 lowest reported temperatures of growth, most of all on the nitrides, against 79 K for guessing their median. In 11 temperatures of decomposition, many only bounds and none on Cu or Ni, it was off by 264 K (51%; +264 K), or 135 K (26%; +84 K) with graphite, against 66 K. Those figures count as 650 °C the 2 that didn't grow below that, and the 7 that didn't decompose (1 with graphite)."], "members": [{"member": "RuAl(100)", "note": "Any metal from the precursor by itself grows at this compound face's rates, though it would soon cover the face, so such growth may be false. The precursor's carbon has no sink in the model's main runs, so any that stays shuts the face, and limits the growth by assumption. A lack of deposition by the precursor alone, or a window's upper end, is therefore no sign that it's stable. In the other limit, if its carbon can also become graphite with no barrier, which may be too easy, the precursor alone first goes on depositing at 425 °C in rev-vdW-DF2. Only bare C atoms and chains become graphite, so any other fragments can jam the face, and delay that by over 100 K. No calculated solid limits how fast AlH3 can leave, so that volatility is assumed.", "rev-vdW-DF2": 0.0, "r²SCAN+rVV10": 0.0, "optB88-vdW": 0.0, "RPBE": 0.0}, {"member": "RuAl(110)", "note": "The precursor's carbon has no sink in the model's main runs, so any that stays shuts the face, and limits the growth by assumption. A lack of deposition by the precursor alone, or a window's upper end, is therefore no sign that it's stable. In the other limit, if its carbon can also become graphite with no barrier, which may be too easy, the precursor alone first goes on depositing at 175 °C in rev-vdW-DF2. Only bare C atoms and chains become graphite, so any other fragments can jam the face, and delay that by over 100 K.", "rev-vdW-DF2": 0.0, "r²SCAN+rVV10": 0.0, "optB88-vdW": 0.0, "RPBE": 0.0}], "agreement": {"margin": 25.0, "all methods but RPBE": {"on_each_member's_sign": {"agree": 0, "disagree": 0, "too_close_to_tell": 2}, "on_each_pair's_order": {"agree": 0, "disagree": 0, "too_close_to_tell": 1}}, "all methods": {"on_each_member's_sign": {"agree": 0, "disagree": 0, "too_close_to_tell": 2}, "on_each_pair's_order": {"agree": 0, "disagree": 0, "too_close_to_tell": 1}}, "r²SCAN+rVV10 against rev-vdW-DF2": {"on_each_member's_sign": {"agree": 0, "disagree": 0, "too_close_to_tell": 2}, "on_each_pair's_order": {"agree": 0, "disagree": 0, "too_close_to_tell": 1}, "mean_difference": 0.0, "mean_absolute_difference_as_percent_of_the_mean_size": null, "mean_absolute_difference_in_changes_between_members_as_percent_of_their_mean_size": null}, "optB88-vdW against rev-vdW-DF2": {"on_each_member's_sign": {"agree": 0, "disagree": 0, "too_close_to_tell": 2}, "on_each_pair's_order": {"agree": 0, "disagree": 0, "too_close_to_tell": 1}, "mean_difference": 0.0, "mean_absolute_difference_as_percent_of_the_mean_size": null, "mean_absolute_difference_in_changes_between_members_as_percent_of_their_mean_size": null}, "RPBE against rev-vdW-DF2": {"on_each_member's_sign": {"agree": 0, "disagree": 0, "too_close_to_tell": 2}, "on_each_pair's_order": {"agree": 0, "disagree": 0, "too_close_to_tell": 1}, "mean_difference": 0.0, "mean_absolute_difference_as_percent_of_the_mean_size": null, "mean_absolute_difference_in_changes_between_members_as_percent_of_their_mean_size": null}}}]}